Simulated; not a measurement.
{"series": "Adsorption of the chlorosilanes on Si(111), with one CH₃ on each top Si atom, beyond DFT", "what_changes": "the number of Cl", "about": "These values are gathered from the members' own records, and the series may have further members that aren't given here. A pair of members is compared in the methods that have both. The methods disagree on it if two put it in opposite orders, each by more than any stated margin, and it's otherwise too close to tell if one is within that margin. Signs are counted likewise. A percentage is null where the mean size is within the margin. Agreement between methods doesn't show that they're right.", "quantities": [{"quantity": "adsorption energy, in eV", "methods_and_checks": ["Plane-wave PAW DFT, with one adsorbate in a periodic slab's cell. A learned potential proposed the poses, r²SCAN+rVV10 relaxed the best, and the other functionals took its lowest structure, which they relaxed again on metals and left as it was elsewhere, so another form may be lower in them. Each value is for the lowest structure found in which the adsorbate stays whole, counted from the clean slab and the free adsorbate, and is negative for binding. A member that reacted in every start, or in effect in its lowest structure, is missing. Reactions weren't searched for and no barrier was calculated, so a member with no remark on a lower product may be only metastable too. Members can also differ in their cell, as each one's coverage shows, and unlike surfaces in their slab's thickness and in how fully they're ended. The methods beyond DFT are single points on r²SCAN+rVV10's structures. The RPA takes the whole slab and PBEsol's orbitals, and rSE adds renormalised single excitations. A CCSD(T)-corrected value is RPA+rSE's on the slab, or failing that r²SCAN+rVV10's, plus CCSD(T)'s difference from it on a capped cluster."], "members": [{"member": "SiH4", "note": "0.9 per nm²; no bond to the surface; in r²SCAN+rVV10 its class is unchecked against measurements; in CCSD(T) its class is unchecked against measurements", "CCSD(T)-corrected": -0.13, "RPA+rSE": -0.13, "RPA": -0.1, "r²SCAN+rVV10": -0.15, "rev-vdW-DF2": -0.14, "RPBE-D3": -0.15, "HSE06-D3": -0.18, "ωB97M-V": -0.17}, {"member": "SiCl4", "note": "0.9 per nm²; no bond to the surface; in r²SCAN+rVV10 its class is unchecked against measurements; in CCSD(T) its class is unchecked against measurements", "CCSD(T)-corrected": -0.29, "RPA+rSE": -0.29, "RPA": -0.24, "r²SCAN+rVV10": -0.32, "rev-vdW-DF2": -0.29, "RPBE-D3": -0.3, "HSE06-D3": -0.37, "ωB97M-V": -0.37}], "agreement": {"margin": 0.05, "all methods": {"on_each_member's_sign": {"agree": 2, "disagree": 0}, "on_each_pair's_order": {"agree": 1, "disagree": 0}}, "RPA+rSE against CCSD(T)-corrected": {"on_each_member's_sign": {"agree": 2, "disagree": 0}, "on_each_pair's_order": {"agree": 1, "disagree": 0}, "mean_difference": 0.0, "mean_absolute_difference_as_percent_of_the_mean_size": 0.0, "mean_absolute_difference_in_changes_between_members_as_percent_of_their_mean_size": 0.0}, "RPA against CCSD(T)-corrected": {"on_each_member's_sign": {"agree": 2, "disagree": 0}, "on_each_pair's_order": {"agree": 1, "disagree": 0}, "mean_difference": 0.04, "mean_absolute_difference_as_percent_of_the_mean_size": 19.0, "mean_absolute_difference_in_changes_between_members_as_percent_of_their_mean_size": 12.5}, "r²SCAN+rVV10 against CCSD(T)-corrected": {"on_each_member's_sign": {"agree": 2, "disagree": 0}, "on_each_pair's_order": {"agree": 1, "disagree": 0}, "mean_difference": -0.025, "mean_absolute_difference_as_percent_of_the_mean_size": 11.9, "mean_absolute_difference_in_changes_between_members_as_percent_of_their_mean_size": 6.3}, "rev-vdW-DF2 against CCSD(T)-corrected": {"on_each_member's_sign": {"agree": 2, "disagree": 0}, "on_each_pair's_order": {"agree": 1, "disagree": 0}, "mean_difference": -0.005, "mean_absolute_difference_as_percent_of_the_mean_size": 2.4, "mean_absolute_difference_in_changes_between_members_as_percent_of_their_mean_size": 6.3}, "RPBE-D3 against CCSD(T)-corrected": {"on_each_member's_sign": {"agree": 2, "disagree": 0}, "on_each_pair's_order": {"agree": 1, "disagree": 0}, "mean_difference": -0.015, "mean_absolute_difference_as_percent_of_the_mean_size": 7.1, "mean_absolute_difference_in_changes_between_members_as_percent_of_their_mean_size": 6.2}, "HSE06-D3 against CCSD(T)-corrected": {"on_each_member's_sign": {"agree": 2, "disagree": 0}, "on_each_pair's_order": {"agree": 1, "disagree": 0}, "mean_difference": -0.065, "mean_absolute_difference_as_percent_of_the_mean_size": 31.0, "mean_absolute_difference_in_changes_between_members_as_percent_of_their_mean_size": 18.8}, "ωB97M-V against CCSD(T)-corrected": {"on_each_member's_sign": {"agree": 2, "disagree": 0}, "on_each_pair's_order": {"agree": 1, "disagree": 0}, "mean_difference": -0.06, "mean_absolute_difference_as_percent_of_the_mean_size": 28.6, "mean_absolute_difference_in_changes_between_members_as_percent_of_their_mean_size": 25.0}}}]}